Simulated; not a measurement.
{"formula": "Ra3Zr2S7", "space_group": "I4/mmm", "property": "band gap", "method": {"name": "HSE06, without phonons or spin–orbit coupling, but for the values that name the coupling", "program": "dft", "known_error": "In our tests on 150 semiconductors to which it gave 1 to 4 eV, HSE06 missed the measured gap by 0.3 eV on average, and was up to about 1 eV too narrow in ionic ones."}, "notes": ["The change that spin–orbit coupling makes to the gap is from HSE06 made self-consistent with it.", "Coordinates of k are in the reciprocal axes of the conventional cell.", "The remaining notes are on the crystal's structure and ground state.", "Nearly all the compounds of Ra from which the hull is built are copies of like elements' compounds, so a missing competing phase is likelier than usual."], "values": {"band_gap_eV": 1.37, "gap_type": "indirect", "valence_top_at": "zone-boundary point k = (0.5, 0.5, 0)", "conduction_bottom_at": "Γ", "least_direct_gap_eV": 1.6, "least_direct_gap_at": "Γ", "band_gap_with_spin_orbit_eV": 1.37, "least_direct_gap_with_spin_orbit_eV": 1.52}, "structure": {"cell": {"a": 5.023, "c": 26.119}, "sites": [["Ra", "2a", 0, 0, 0], ["Ra", "4e", 0, 0, 0.1816], ["Zr", "4e", 0, 0, 0.4014], ["S", "2b", 0, 0, 0.5], ["S", "4e", 0, 0, 0.3043], ["S", "8g", 0, 0.5, 0.0952]], "relaxed_in": "r²SCAN+rVV10", "starting_structure": "a guess, made by putting other elements into another crystal's structure, with its cell estimated from like compounds, by learned potentials and a fit to DFT's volumes"}, "ground_state": {"method": "r²SCAN+rVV10", "program": "dft", "energy_above_hull_meV_per_atom": 0, "band_gap_eV": 0.9, "band_gap_with_spin_orbit_eV": 0.9, "magnetic_order": "none"}, "run_times": {"this_property": ["HSE06 single point with band energies (12 atoms, 49 k-points, bands at 5 k-points): 40 s on 32 vCPUs (AMD EPYC).", "HSE06 single point with band energies (12 atoms, 25 k-points, bands at 1 k-point): 16 s on 16 vCPUs (Intel Xeon).", "HSE06+SOC single point with band energies (12 atoms, 25 k-points, bands at 1 k-point): 4.0 min on 32 vCPUs (AMD EPYC).", "Together these used 2.6 vCPU-hours."]}}